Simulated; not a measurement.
{"property": "nucleation of a metal on a surface: a small cluster, flat against heaped", "metal": "Sb", "atoms": 4, "substrate": "bare rutile TiO₂(110)", "series": ["Sb clusters on bare rutile TiO₂(110), by the number of atoms", "Clusters of 4 atoms on bare rutile TiO₂(110), by the metal", "Clusters of 4 Sb atoms, by the substrate"], "slab": "The slab was cut from the bulk crystal, with 3 trilayers, of which the lowest is held. Its back has split water, which stands in for the crystal below. Its cell has 126 atoms. Binding on this face swings with the number of layers. The slab's highest filled level lies in its lower half, about 0.3 eV inside the upper half's gap.", "method": "Plane-wave PAW DFT, with a dipole correction, a 2×2 k-mesh and 0.03 eV of Gaussian smearing, from which the energies are extrapolated to none. r²SCAN+rVV10 (cutoff 570 eV) chose the structures. PBEsol (510 eV) and rev-vdW-DF2 (510 eV) relaxed those again wherever they give a value, with no wider search. All are on r²SCAN+rVV10's lattice. HSE06+D3(BJ) (510 eV) gives single points on r²SCAN+rVV10's structures. In the DFT code each final energy had a search for lower electronic states with collinear spins, which doesn't try every magnetic order. There is no spin–orbit, zero-point or thermal term, and no vibrations were calculated. The free atom is in each method's lowest state, which needn't be the real atom's.", "search": "The learned potentials PET-MAD-S v1.6.0 and PET-OMat-S v1.0.0 (with D3) and a third one relaxed 450 random, grown and altered starts, and any that split or came within 4.3 Å of its periodic image was dropped. r²SCAN+rVV10 at 450 eV on a 1×1 k-mesh shifted off Γ began to relax 19 of their low structures, and went on with 8, of which 3 had the full settings. A potential also chose some of the relaxations' steps, but every structure here ends on DFT's own forces (at most 0.06 eV/Å, or 0.08 in the other relaxed methods).", "definitions": "A cluster is heaped if an atom sits on top of others, or stands over 1.2 Å above one and clearly further from the slab, so an upright one counts. Any other is called flat, and can be tilted, puckered or even three-dimensional. Either may be a saddle. One under which a bond of the slab has parted counts apart, as reacted. Reactions, alloying and defects weren't searched for. But for their difference, the energies are of the lower of flat and heaped, and a positive binding is a gain.", "known_errors": "This method missed our own marks against measurements. In r²SCAN+rVV10, dimers' binding on metals had a median error of 47% (0.09 eV; always guessing the measured median gives 34%), too strong in 6 of 14, with the right sign in 10 of 11 changes over 0.1 eV. Lone atoms' binding, nearly all on metals, had a median error of 26% (0.53 eV; always guessing the measured median gives 15%), too strong in 21 of 26, with the right sign in 48 of 62 changes over 0.1 eV. Whether the flat cluster of six is the lower gave the observed wetting in 50 of 59 pairs, and wrongly said 'wets' in 9 and 'does not wet' in 0, while guessing that metals alone are wetted gets 50. No nitride, silica or passivated face was among these. A search of twice the effort from another seed, on 25 random pairs of this sort, ended over 0.1 eV lower for 8 of 129 structures and as much higher for 1 (by at most 1.2 eV, or 11% of that one's binding against free atoms). It found 6 forms that the first hadn't, and missed 3. With a denser mesh (and a metal one layer thicker) or a wider sheet, the binding per atom of 12 clusters of four against free atoms moved by at most 0.09 eV (2%). Heaped less flat moved by at most 0.11 eV (10% of its mean size), but for one case whose new search missed the lowest heap, by 2.0 eV.", "doubts": ["Some of these results are doubtful; see the notes after them."], "energies_eV": {"heaped less flat, for the whole cluster (positive if flat is lower)": {"r²SCAN+rVV10": -0.41, "PBEsol": -0.61, "rev-vdW-DF2": -0.5, "HSE06+D3(BJ)": -0.13}, "binding per atom, against lone adatoms": {"r²SCAN+rVV10": 1.17, "PBEsol": 1.1, "rev-vdW-DF2": 1.02, "HSE06+D3(BJ)": 1.82}, "binding of the last atom, against a lone adatom": {"r²SCAN+rVV10": 1.4, "PBEsol": 1.35, "rev-vdW-DF2": 1.21}, "binding per atom, against free atoms": {"r²SCAN+rVV10": 2.47, "PBEsol": 2.71, "rev-vdW-DF2": 2.6, "HSE06+D3(BJ)": 2.62}, "binding against two clusters, of 2 and 2 atoms": {"r²SCAN+rVV10": 1.98, "PBEsol": 2.23, "rev-vdW-DF2": 1.87, "HSE06+D3(BJ)": 1.89}}, "agreement_on_the_sign": {"heaped less flat, for the whole cluster (positive if flat is lower)": "all 4 methods agree", "binding per atom, against lone adatoms": "all 4 methods agree"}, "structures_in_r²SCAN+rVV10": {"surface_cell_ang": [[10.97, 0.0], [3.31, 10.46]], "flat": {"shape": "planar", "raised_atoms": 0, "distances_between_neighbours_ang": [2.84, 2.84, 2.85, 2.92], "each_atom's_nearest_in_the_slab_ang": ["Ti 2.85", "Ti 2.85", "O 2.04", "O 2.04"], "heights_over_the_clean_slab's_highest_atom_but_H_ang": [1.7, 1.7, 1.98, 1.98], "largest_move_of_a_slab_atom_but_H_ang": 0.3, "bader_charge_e": 0.77, "atoms'_Hirshfeld_moments_muB": [0.0, 0.0, 0.0, 0.0], "moment_of_the_cell_muB": 0.0, "highest_filled_and_lowest_empty_level_on_the_mesh_from_the_vacuum_eV": [-5.14, -4.81], "binding_within_the_cluster_lifted_off_and_frozen_eV": 7.09, "binding_of_that_frozen_cluster_to_the_slab_eV": 2.39, "distance_to_its_periodic_image_ang": 7.0, "atoms_from_its_middle_ang": ["Sb 0.31 1.98 -0.14", "Sb -1.98 0.30 -0.14", "Sb -0.34 -2.00 0.14", "Sb 2.01 -0.28 0.14"], "nearest_slab_atoms_ang": ["O 2.31 -0.70 -1.84", "O -0.03 -2.42 -1.84", "Ti -1.99 0.19 -2.99", "Ti 0.42 1.95 -2.98"]}, "heaped": {"shape": "three-dimensional", "raised_atoms": 2, "distances_between_neighbours_ang": [2.8, 2.8, 2.8, 2.81, 2.85, 2.87], "each_atom's_nearest_in_the_slab_ang": ["Ti 3.36", "Ti 3.38", "O 3.73", "O 5.10"], "heights_over_the_clean_slab's_highest_atom_but_H_ang": [1.94, 1.95, 3.34, 4.23], "largest_move_of_a_slab_atom_but_H_ang": 0.08, "bader_charge_e": 0.18, "atoms'_Hirshfeld_moments_muB": [0.0, 0.0, 0.0, 0.0], "moment_of_the_cell_muB": 0.0, "highest_filled_and_lowest_empty_level_on_the_mesh_from_the_vacuum_eV": [-5.71, -4.55], "binding_within_the_cluster_lifted_off_and_frozen_eV": 9.03, "binding_of_that_frozen_cluster_to_the_slab_eV": 0.85, "distance_to_its_periodic_image_ang": 8.6, "atoms_from_its_middle_ang": ["Sb 1.40 0.42 -0.92", "Sb -1.11 -0.94 -0.92", "Sb -0.80 1.46 0.48", "Sb 0.51 -0.94 1.36"], "nearest_slab_atoms_ang": ["Ti 1.22 0.51 -4.28", "Ti -1.16 -1.23 -4.28", "O -0.69 0.63 -4.03", "O 3.15 0.41 -4.01", "O 3.12 -2.08 -2.87", "O -3.06 1.38 -2.87", "O 1.70 2.38 -3.99", "O -3.08 -1.12 -3.99", "O 0.76 -1.36 -4.07", "O -0.69 3.11 -2.86", "O -1.64 -3.09 -3.99"]}}, "states_in_HSE06+D3(BJ)": {"flat": {"moment_of_the_cell_muB": 0.0, "highest_filled_and_lowest_empty_level_on_the_mesh_from_the_vacuum_eV": [-5.4, -4.46]}, "heaped": {"moment_of_the_cell_muB": 0.0, "highest_filled_and_lowest_empty_level_on_the_mesh_from_the_vacuum_eV": [-5.92, -4.15]}, "clean slab": {"band_edges_from_the_vacuum_on_a_2x2_mesh_through_Gamma_eV": [-8.27, -4.88]}, "D3's_part_of_heaped_less_flat_which_can_jump_with_coordination_eV": 0.63}, "lone_adatom": {"binding_against_the_free_atom_eV": {"r²SCAN+rVV10": 1.3, "PBEsol": 1.61, "rev-vdW-DF2": 1.58, "HSE06+D3(BJ)": 0.8}, "in_r²SCAN+rVV10": {"each_atom's_nearest_in_the_slab_ang": ["O 1.97, O 1.97"], "heights_over_the_clean_slab's_highest_atom_but_H_ang": [1.48], "largest_move_of_a_slab_atom_but_H_ang": 0.47, "bader_charge_e": 1.31, "atoms'_Hirshfeld_moments_muB": [0.8], "moment_of_the_cell_muB": 1.5, "work_function_eV": 4.06}}, "free_atom's_unpaired_electrons": {"r²SCAN+rVV10": 3.0, "PBEsol": 3.0, "rev-vdW-DF2": 3.0, "HSE06+D3(BJ)": 3.0}, "clean_slab_in_r²SCAN+rVV10": {"band_edges_from_the_vacuum_on_a_2x2_mesh_through_Gamma_eV": [-7.53, -5.3]}, "other_runs": "Those of the lone adatom, the clean slab and the other references are in this pair's record of two atoms, and each smaller cluster's in its own.", "notes_on_the_results": {"doubts": ["The program questioned the state or energy of the lone adatom in HSE06+D3(BJ) (gap_may_close, unconfirmed_state)."]}, "run_times": ["relaxations with a learned potential, and not DFT, 5 runs (130 atoms): 2 to 25 s each on one shared H100.", "search for a cluster's structures on the learned potential PET-MAD-S v1.6.0 (130 atoms): 721 s on 8 vCPUs (AMD EPYC).", "search for a cluster's structures on the learned potential PET-OMat-S v1.0.0 (130 atoms): 617 s on 8 vCPUs (AMD EPYC).", "r²SCAN+rVV10 points of a first look at a cluster, in the DFT code, 7 runs (130 atoms): 12 to 17 s each on one H100.", "r²SCAN+rVV10 points of a first look at a cluster (first steps chosen on PET-MAD-S v1.6.0, corrected to them), in the DFT code, 6 runs (130 atoms): 23 to 26 s each on one H100.", "r²SCAN+rVV10 points of a first look at a cluster (first steps chosen on PET-OMat-S v1.0.0, corrected to them), in the DFT code, 6 runs (130 atoms): 19 to 23 s each on one H100.", "r²SCAN+rVV10 points that relax a cluster, in the DFT code, 2 runs (130 atoms): 14 to 45 s each on one H100.", "r²SCAN+rVV10 points that relax a cluster (first steps chosen on PET-OMat-S v1.0.0, corrected to them), in the DFT code, 3 runs (130 atoms): 20 to 26 s each on one H100.", "r²SCAN+rVV10 points that relax a cluster (first steps chosen on PET-MAD-S v1.6.0, corrected to them), in the DFT code, 3 runs (130 atoms): 24 to 42 s each on one H100.", "r²SCAN+rVV10 points that relax a cluster, with the search for lower states (first steps chosen on PET-OMat-S v1.0.0, corrected to them), in the DFT code (130 atoms): 45 s on one H100.", "r²SCAN+rVV10 points that relax a cluster, with the search for lower states (first steps chosen on PET-MAD-S v1.6.0, corrected to them), in the DFT code, 2 runs (130 atoms): 41 to 43 s each on one H100.", "PBEsol points that relax a cluster, with the search for lower states (first steps chosen on PET-OMat-S v1.0.0, corrected to them), in the DFT code (130 atoms): 36 s on one H100.", "rev-vdW-DF2 points that relax a cluster, with the search for lower states (first steps chosen on PET-OMat-S v1.0.0, corrected to them), in the DFT code (130 atoms): 31 s on one H100.", "HSE06+D3(BJ) single point of a cluster on its slab, with the search for lower states, in the DFT code, 2 runs (130 atoms): 71 to 82 s each on one H100.", "r²SCAN+rVV10 single points of a cluster lifted off its slab, with the search for lower states, in the DFT code, 2 runs (4 atoms): 9 to 11 s each on one H100.", "PBEsol points that relax a cluster, with the search for lower states (first steps chosen on PET-MAD-S v1.6.0, corrected to them), in the DFT code (130 atoms): 26 s on one H100.", "rev-vdW-DF2 points that relax a cluster, with the search for lower states (first steps chosen on PET-MAD-S v1.6.0, corrected to them), in the DFT code (130 atoms): 30 s on one H100."]}